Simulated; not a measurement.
{"series": "Adsorption of the methylaluminium chlorides on chlorinated monoclinic HfO₂(-111), with 2.3 terminal Cl and 6.9 bridging Cl per nm², beyond DFT", "what_changes": "the number of Cl", "about": "These values are gathered from the members' own records, and the series may have further members that aren't given here. A pair of members is compared in the methods that have both. The methods disagree on it if two put it in opposite orders, each by more than any stated margin, and it's otherwise too close to tell if one is within that margin. Signs are counted likewise. A percentage is null where the mean size is within the margin. Agreement between methods doesn't show that they're right.", "quantities": [{"quantity": "adsorption energy, in eV", "methods_and_checks": ["Plane-wave PAW DFT, with one adsorbate in a periodic slab's cell. A learned potential proposed the poses, r²SCAN+rVV10 relaxed the best, and the other functionals took its lowest structure, which they relaxed again on metals and left as it was elsewhere, so another form may be lower in them. Each value is for the lowest structure found in which the adsorbate stays whole, counted from the clean slab and the free adsorbate, and is negative for binding. A member that reacted in every start, or in effect in its lowest structure, is missing. Reactions weren't searched for and no barrier was calculated, so a member with no remark on a lower product may be only metastable too. Members can also differ in their cell, as each one's coverage shows, and unlike surfaces in their slab's thickness and in how fully they're ended. The methods beyond DFT are single points on r²SCAN+rVV10's structures. The RPA takes the whole slab and PBEsol's orbitals, and rSE adds renormalised single excitations. A CCSD(T)-corrected value is RPA+rSE's on the slab, or failing that r²SCAN+rVV10's, plus CCSD(T)'s difference from it on a capped cluster."], "members": [{"member": "AlMe3", "note": "0.8 per nm²; Al bonded to the surface's Cl at 2.59 Å; counted from the monomer, though its vapour can be largely dimers; in r²SCAN+rVV10 its class is unchecked against measurements; in RPA+rSE its class is unchecked against measurements", "RPA+rSE": -0.59, "RPA": -0.48, "r²SCAN+rVV10": -0.6, "rev-vdW-DF2": -0.53, "RPBE-D3": -0.54, "HSE06-D3": -0.74, "ωB97M-V": -0.65}, {"member": "AlMe2Cl", "note": "0.8 per nm²; Al bonded to the surface's Cl at 2.46 Å; counted from the monomer, though its vapour can be largely dimers; in r²SCAN+rVV10 its class is unchecked against measurements; in RPA+rSE its class is unchecked against measurements", "RPA+rSE": -0.78, "RPA": -0.65, "r²SCAN+rVV10": -0.79, "rev-vdW-DF2": -0.69, "RPBE-D3": -0.66, "HSE06-D3": -0.94, "ωB97M-V": -0.83}, {"member": "AlCl3", "note": "0.8 per nm²; Al bonded to the surface's Cl at 2.33 Å; counted from the monomer, though its vapour can be largely dimers; in r²SCAN+rVV10 its class is unchecked against measurements; in RPA+rSE its class is unchecked against measurements", "RPA+rSE": -0.99, "RPA": -0.87, "r²SCAN+rVV10": -1.0, "rev-vdW-DF2": -0.88, "RPBE-D3": -0.85, "HSE06-D3": -1.19, "ωB97M-V": -1.05}], "agreement": {"margin": 0.05, "all methods": {"on_each_member's_sign": {"agree": 3, "disagree": 0}, "on_each_pair's_order": {"agree": 3, "disagree": 0}}, "RPA against RPA+rSE": {"on_each_member's_sign": {"agree": 3, "disagree": 0}, "on_each_pair's_order": {"agree": 3, "disagree": 0}, "mean_difference": 0.12, "mean_absolute_difference_as_percent_of_the_mean_size": 15.3, "mean_absolute_difference_in_changes_between_members_as_percent_of_their_mean_size": 5.0}, "r²SCAN+rVV10 against RPA+rSE": {"on_each_member's_sign": {"agree": 3, "disagree": 0}, "on_each_pair's_order": {"agree": 3, "disagree": 0}, "mean_difference": -0.01, "mean_absolute_difference_as_percent_of_the_mean_size": 1.3, "mean_absolute_difference_in_changes_between_members_as_percent_of_their_mean_size": 0.0}, "rev-vdW-DF2 against RPA+rSE": {"on_each_member's_sign": {"agree": 3, "disagree": 0}, "on_each_pair's_order": {"agree": 3, "disagree": 0}, "mean_difference": 0.0867, "mean_absolute_difference_as_percent_of_the_mean_size": 11.0, "mean_absolute_difference_in_changes_between_members_as_percent_of_their_mean_size": 12.5}, "RPBE-D3 against RPA+rSE": {"on_each_member's_sign": {"agree": 3, "disagree": 0}, "on_each_pair's_order": {"agree": 3, "disagree": 0}, "mean_difference": 0.103, "mean_absolute_difference_as_percent_of_the_mean_size": 13.1, "mean_absolute_difference_in_changes_between_members_as_percent_of_their_mean_size": 22.5}, "HSE06-D3 against RPA+rSE": {"on_each_member's_sign": {"agree": 3, "disagree": 0}, "on_each_pair's_order": {"agree": 3, "disagree": 0}, "mean_difference": -0.17, "mean_absolute_difference_as_percent_of_the_mean_size": 21.6, "mean_absolute_difference_in_changes_between_members_as_percent_of_their_mean_size": 12.5}, "ωB97M-V against RPA+rSE": {"on_each_member's_sign": {"agree": 3, "disagree": 0}, "on_each_pair's_order": {"agree": 3, "disagree": 0}, "mean_difference": -0.0567, "mean_absolute_difference_as_percent_of_the_mean_size": 7.2, "mean_absolute_difference_in_changes_between_members_as_percent_of_their_mean_size": 2.5}}}]}